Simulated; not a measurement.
{"formula": "CuF3", "space_group": "P6_322", "property": "phonon spectrum", "method": {"name": "harmonic phonons by finite displacements in r²SCAN", "program": "The DFT code for the forces and phonopy 4.13 for the dynamical matrices, with our own scripts for the force constants, their interpolation and the sums", "known_error": "In our tests of r²SCAN on magnetic insulators, mostly with a U, the highest optical frequency at Γ, without any longitudinal shift, was typically 1% from the measured one and at worst 35% (17 crystals), and the entropy, which lacks the spins' part, up to 22% too low (4). Those tests had phonopy's usual interpolation, and not this one, which hasn't been tested against measurement. It's least sure for the softest sound waves, which it can make too stiff or too soft, and so for the displacements, above all in layers, chains or molecules."}, "notes": ["The force constants are from frozen waves at 4 distinct wavevectors, on a superlattice that is at least 8 Å across.", "The LO–TO splitting is from Born charges and ε∞ found by perturbation theory with PBEsol+U, on the crystal as relaxed in PBEsol+U, with a U of 7 eV on Cu, so the longitudinal modes and the highest frequency are less sure than the rest.", "The optical frequencies at Γ are without the shift of the longitudinal modes.", "On a superlattice under 10 Å across the displacements may be off by 5% or more, since it has few of the long waves on which they rest.", "The sums over the modes are given whether or not the crystal survives to each temperature, and leave out anharmonicity, thermal expansion and the spins' part.", "An instability between the calculated wavevectors could be missed, as could a weak one to a uniform strain.", "The Debye temperature is that of a Debye spectrum with the same mean frequency, and can lie far from the usual one, which rests on the sound waves.", "The remaining notes are on the crystal's structure and ground state.", "r²SCAN can choose the wrong magnetic order, or give one to a crystal that really has none."], "caution": "The crystal's structure or ground state is in some doubt; see the notes after the results.", "structure": {"cell": {"a": 4.673, "c": 4.417}, "sites": [["Cu", "2c", "1/3", "2/3", 0.25], ["F", "6g", 0.6551, 0, 0]], "relaxed_in": "r²SCAN", "starting_structure": "a guess, made by putting other elements into another crystal's structure, and relaxing or resizing it with learned potentials"}, "values": {"has_imaginary_modes": false, "highest_frequency_cm-1": 578, "optical_frequencies_at_gamma_cm-1": [177, 177, 211, 244, 254, 254, 258, 258, 325, 340, 342, 342, 357, 357, 393, 476, 476, 493, 495, 495, 531], "highest_longitudinal_frequency_at_gamma_cm-1": 578, "frequencies_at_zone_boundary_cm-1": {"M": [88, 118, 144, 166, 184, 195, 202, 237, 253, 273, 293, 303, 315, 319, 330, 331, 408, 415, 446, 472, 502, 503, 545, 552], "A": [112, 112, 159, 159, 190, 190, 213, 213, 271, 271, 297, 297, 315, 315, 345, 345, 392, 392, 451, 451, 511, 511, 563, 563], "L": [136, 136, 159, 159, 174, 174, 211, 211, 229, 229, 312, 312, 325, 325, 347, 347, 404, 404, 478, 478, 493, 493, 531, 531]}, "dispersion_cm-1": {"(ζ, 0, 0)": {"ζ = 0": [0, 0, 0, 177, 177, 211, 244, 254, 256, 258, 258, 325, 340, 342, 342, 357, 364, 393, 476, 476, 493, 495, 531, 548], "ζ = 1/8*": [32, 40, 56, 175, 177, 208, 241, 251, 256, 261, 262, 324, 331, 333, 340, 363, 376, 391, 473, 473, 492, 500, 534, 547], "ζ = 1/4*": [60, 76, 107, 164, 176, 207, 234, 239, 255, 268, 271, 318, 321, 323, 337, 356, 393, 396, 465, 470, 496, 505, 540, 547], "ζ = 3/8*": [80, 106, 148, 150, 177, 205, 213, 239, 251, 272, 284, 309, 317, 320, 332, 340, 404, 408, 453, 471, 499, 505, 544, 550], "ζ = 1/2": [88, 118, 144, 166, 184, 195, 202, 237, 253, 273, 293, 303, 315, 319, 330, 331, 408, 415, 446, 472, 502, 503, 545, 552]}, "(ζ, ζ, 0)": {"ζ = 0": [0, 0, 0, 177, 177, 211, 244, 254, 256, 258, 258, 325, 340, 342, 342, 357, 364, 393, 476, 476, 493, 495, 531, 548], "ζ = 1/6*": [73, 87, 117, 162, 173, 209, 224, 240, 257, 268, 276, 315, 319, 321, 331, 367, 375, 412, 452, 479, 497, 508, 542, 544], "ζ = 1/4*": [105, 119, 139, 157, 167, 193, 215, 247, 256, 272, 289, 303, 312, 314, 325, 360, 376, 431, 438, 484, 498, 514, 541, 544], "ζ = 1/3*": [129, 131, 131, 164, 164, 168, 220, 255, 255, 272, 296, 296, 306, 306, 328, 366, 366, 432, 438, 492, 492, 522, 539, 539], "ζ = 1/2": [88, 118, 144, 166, 184, 195, 202, 237, 253, 273, 293, 303, 315, 319, 330, 331, 408, 415, 446, 472, 502, 503, 545, 552]}, "(0, 0, ζ)": {"ζ = 0": [0, 0, 0, 177, 177, 211, 252, 254, 254, 258, 258, 325, 340, 342, 342, 357, 357, 393, 476, 476, 495, 495, 531, 578], "ζ = 1/8*": [35, 39, 56, 165, 183, 212, 244, 255, 257, 261, 263, 317, 322, 339, 348, 366, 369, 388, 459, 486, 490, 503, 534, 578], "ζ = 1/4*": [64, 80, 109, 150, 183, 213, 231, 245, 266, 268, 270, 302, 315, 337, 338, 374, 377, 391, 444, 476, 501, 509, 543, 576], "ζ = 3/8*": [90, 122, 132, 155, 179, 209, 219, 223, 269, 271, 286, 305, 305, 327, 337, 361, 383, 399, 441, 464, 508, 511, 553, 571], "ζ = 1/2": [112, 112, 159, 159, 190, 190, 213, 213, 271, 271, 297, 297, 315, 315, 345, 345, 392, 392, 451, 451, 511, 511, 563, 563]}}, "density_of_states": {"bin_width_cm-1": 40, "percent_of_modes": [0, 1, 4, 8, 10, 10, 8, 12, 10, 7, 4, 6, 11, 8, 0]}, "mean_frequency_cm-1": 316, "mean_frequency_by_element_cm-1": {"Cu": 279, "F": 329}, "debye_temperature_of_the_mean_frequency_K": 607, "widest_gap_cm-1": 0, "zero_point_energy_meV_per_atom": 58.8, "vibrational_free_energy_meV_per_atom": {"50 K": 59, "100 K": 58, "200 K": 49, "298 K": 33, "600 K": -56, "1000 K": -229}, "vibrational_entropy_J_per_K_mol_atoms": {"50 K": 0.8, "100 K": 4.0, "200 K": 12.4, "298 K": 19.7, "600 K": 35.3, "1000 K": 47.6}, "isochoric_heat_capacity_J_per_K_mol_atoms": {"50 K": 2.1, "100 K": 7.8, "200 K": 16.4, "298 K": 20.2, "600 K": 23.6, "1000 K": 24.4}, "isochoric_specific_heat_at_298_K_J_per_g_K": 0.672, "mean_on_site_force_constant_N_per_m": {"Cu": 364, "F": 140}, "rms_displacement_along_one_axis_at_298_K_Å": {"Cu": 0.065, "F": 0.089}, "rms_displacement_along_one_axis_at_0_K_Å": {"Cu": 0.036, "F": 0.058}, "rms_displacement_by_axis_at_298_K_Å": {"Cu": {"c": 0.062, "perpendicular to c": 0.067}, "F": {"c": 0.091, "perpendicular to c": 0.089}}}, "ground_state": {"method": "r²SCAN", "program": "dft", "energy_above_hull_meV_per_atom": 21, "magnetic_order": "antiferromagnetic"}, "notes_on_the_results": {"notes": ["For the interpolation, each force constant, apart from the dipoles' part, which is summed by Ewald's method, is shared among its pair's periodic images, with weights that fall as the seventh power of their distance, and the shares are then adjusted to meet Born and Huang's conditions of rotational invariance and zero stress. That leaves the modes at the superlattice's own wavevectors as they were calculated.", "The zone's boundary is listed only where a wave doubles the cell. The softest mode there has 54% of its kinetic energy on Cu and 46% on F, and moves the atoms mostly perpendicular to c. F moves furthest.", "The spectrum has no gap wider than 6 cm⁻¹.", "The forces are those of its calculated antiferromagnetic order at 0 K.", "The dispersion's lines are in the reciprocal axes of the conventional cell, and run from Γ up to the wave that doubles the primitive cell. A point with * is interpolated, which is least sure for the lowest branches, and can make a real mode imaginary, or an imaginary one real. At ζ = 0 the longitudinal modes have their shift for that direction. On a superlattice under 10 Å across, a low mode with * can be off by half or more, as one was in our test of HfVGe.", "The remaining notes are on the crystal's structure and ground state.", "The crystal lies 21 meV per atom above another structure of this formula, one from our own calculations in space group R-3c.", "Without a U, the gap in r²SCAN of a compound with moments on an open d shell can be several times too narrow."]}, "run_times": {"this_property": ["r²SCAN single point (8 atoms, 384 k-points, spin-polarised): 34 s on 4 vCPUs (Intel Xeon).", "r²SCAN single point, 21 runs (spin-polarised): from 16 s (8 atoms, 384 k-points) to 51 s (16 atoms, 192 k-points) on 16 vCPUs (Intel Xeon), summing to 12 min.", "PBEsol+U single point, 2 runs (8 atoms, spin-polarised): 7 s (5×5×5 k-mesh) and 18 s (576 k-points) on 4 vCPUs (Intel Xeon).", "PBEsol+U relaxation (8 atoms, 5×5×5 k-mesh, spin-polarised, 6 steps): 12 s on 4 vCPUs (Intel Xeon).", "PBEsol+U single point with band energies, 3 runs (8 atoms, 576 k-points, spin-polarised): from 22 s (bands at 21 k-points) to 28 s (bands at 117 k-points) on 4 vCPUs (Intel Xeon), summing to 77 s.", "PBEsol+U DFPT permittivity and Born charges with their ground state (8 atoms, 7×7×7 k-mesh, further k-points of its own for the field's response, spin-polarised): 48 s on 16 vCPUs (Intel Xeon).", "phonopy, phonon spectrum and thermal properties from given force constants (8 atoms): 2 s on 4 vCPUs (Intel Xeon).", "phonopy, phonon spectrum and thermal properties from given force constants (8 atoms): 7 s on 1 vCPU (Intel Xeon).", "phonopy, phonon density of states from given force constants (8 atoms): 3 s on 1 vCPU (Intel Xeon).", "phonopy, phonon dispersion from given force constants (8 atoms): 1 s on 1 vCPU (Intel Xeon).", "Together these used 3.6 vCPU-hours."]}}